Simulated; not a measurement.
{"series": "Ordered monolayers: R = pentafluorophenyl; bare anatase TiO₂(101); 2.58 molecules per nm²", "what_changes": "the head", "about": "These values are gathered from the members' own records, and the series may have further members that aren't given here. A pair of members is compared in the methods that have both. The methods disagree on it if two put it in opposite orders, each by more than any stated margin, and it's otherwise too close to tell if one is within that margin. Signs are counted likewise. A percentage is null where the mean size is within the margin. Agreement between methods doesn't show that they're right.", "quantities": [{"quantity": "the energy of the equation, per molecule, in eV", "methods_and_checks": ["Plane-wave PAW DFT in VASP 6.6.1, at 0 K with no vibrations. rev-vdW-DF2 relaxed the structures, and r²SCAN+rVV10, optB88-vdW and BEEF-vdW are single points on those. These calculations missed our marks against measured monolayers, as their changes of work function are off by 69 to 87%, mostly too negative, and their energies are unchecked. A second, harder search of 55 random layers found a packing over 0.1 eV lower for 3 of them, by up to 0.3 eV (16%). It moved their changes of work function, which depend strongly on the packing, by about 0.14 eV (12%) on average, and by up to 1.6 eV."], "members": [{"member": "R–COOH → RCOO* + H*", "rev-vdW-DF2": -1.72, "r²SCAN+rVV10": -2.0, "optB88-vdW": -2.05, "BEEF-vdW": -1.32}, {"member": "R–SH → RS* + H*", "rev-vdW-DF2": -1.05, "r²SCAN+rVV10": -1.34, "optB88-vdW": -1.33, "BEEF-vdW": -0.68}], "agreement": {"margin": 0.1, "all methods": {"on_each_member's_sign": {"agree": 2, "disagree": 0}, "on_each_pair's_order": {"agree": 1, "disagree": 0}}, "r²SCAN+rVV10 against rev-vdW-DF2": {"on_each_member's_sign": {"agree": 2, "disagree": 0}, "on_each_pair's_order": {"agree": 1, "disagree": 0}, "mean_difference": -0.285, "mean_absolute_difference_as_percent_of_the_mean_size": 20.6, "mean_absolute_difference_in_changes_between_members_as_percent_of_their_mean_size": 1.5}, "optB88-vdW against rev-vdW-DF2": {"on_each_member's_sign": {"agree": 2, "disagree": 0}, "on_each_pair's_order": {"agree": 1, "disagree": 0}, "mean_difference": -0.305, "mean_absolute_difference_as_percent_of_the_mean_size": 22.0, "mean_absolute_difference_in_changes_between_members_as_percent_of_their_mean_size": 7.5}, "BEEF-vdW against rev-vdW-DF2": {"on_each_member's_sign": {"agree": 2, "disagree": 0}, "on_each_pair's_order": {"agree": 1, "disagree": 0}, "mean_difference": 0.385, "mean_absolute_difference_as_percent_of_the_mean_size": 27.8, "mean_absolute_difference_in_changes_between_members_as_percent_of_their_mean_size": 4.5}}}, {"quantity": "the change of work function, in eV", "methods_and_checks": ["Plane-wave PAW DFT in VASP 6.6.1, at 0 K with no vibrations. rev-vdW-DF2 relaxed the structures, and r²SCAN+rVV10, optB88-vdW and BEEF-vdW are single points on those. These calculations missed our marks against measured monolayers, as their changes of work function are off by 69 to 87%, mostly too negative, and their energies are unchecked. A second, harder search of 55 random layers found a packing over 0.1 eV lower for 3 of them, by up to 0.3 eV (16%). It moved their changes of work function, which depend strongly on the packing, by about 0.14 eV (12%) on average, and by up to 1.6 eV."], "members": [{"member": "R–COOH → RCOO* + H*", "rev-vdW-DF2": -0.62, "r²SCAN+rVV10": -0.6, "optB88-vdW": -0.61, "BEEF-vdW": -0.54}, {"member": "R–SH → RS* + H*", "rev-vdW-DF2": 0.35, "r²SCAN+rVV10": 0.42, "optB88-vdW": 0.35, "BEEF-vdW": 0.42}], "agreement": {"margin": 0.3, "all methods": {"on_each_member's_sign": {"agree": 2, "disagree": 0}, "on_each_pair's_order": {"agree": 1, "disagree": 0}}, "r²SCAN+rVV10 against rev-vdW-DF2": {"on_each_member's_sign": {"agree": 2, "disagree": 0}, "on_each_pair's_order": {"agree": 1, "disagree": 0}, "mean_difference": 0.045, "mean_absolute_difference_as_percent_of_the_mean_size": 9.3, "mean_absolute_difference_in_changes_between_members_as_percent_of_their_mean_size": 5.2}, "optB88-vdW against rev-vdW-DF2": {"on_each_member's_sign": {"agree": 2, "disagree": 0}, "on_each_pair's_order": {"agree": 1, "disagree": 0}, "mean_difference": 0.005, "mean_absolute_difference_as_percent_of_the_mean_size": 1.0, "mean_absolute_difference_in_changes_between_members_as_percent_of_their_mean_size": 1.0}, "BEEF-vdW against rev-vdW-DF2": {"on_each_member's_sign": {"agree": 2, "disagree": 0}, "on_each_pair's_order": {"agree": 1, "disagree": 0}, "mean_difference": 0.075, "mean_absolute_difference_as_percent_of_the_mean_size": 15.5, "mean_absolute_difference_in_changes_between_members_as_percent_of_their_mean_size": 1.0}}}]}